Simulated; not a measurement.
{"formula": "Rb2Na2GeS4", "space_group": "C2/c", "property": "orbital make-up of the electronic states", "method": {"name": "r²SCAN+rVV10, with Löwdin's projections of the states", "program": "our DFT code", "known_error": "In our tests on 61 crystals, our DFT code and VASP agreed within 0.05 eV on a centre and 1 point on a share nine times in ten, but another choice of orbitals often changes a share by 10 to 60% of itself, and typically moves a centre by 0.1 eV, or by 0.3 for an early metal's d and 0.7 for a metal's p."}, "notes": ["Our DFT code projects the states on free atoms' orbitals, made orthogonal by Löwdin's method, and our own script averages over energy, so counts and shares are approximate.", "A shell's centre is the mean energy of the middle 80% of its filled states, over all its element's atoms, and its marks are the means around their 10% and 90% points. Its count includes its share of the bonds, so a formally empty shell has one too.", "Energies are from the valence-band top, and states are counted down to −17 eV. A shell may have gaps between its marks, so its centre is a mean and needn't be a level. Weight in a distant band can pull a mark far out, and the centre too.", "The shares of the highest filled and the lowest empty state are means over any states that are degenerate with them. Those within 0.3 eV can differ, since a flatter band nearby can outweigh that state.", "These states are calculated without spin–orbit coupling, which would split Rb 4p.", "The remaining notes are on the crystal's structure and ground state.", "The gap in r²SCAN+rVV10 is typically 20 to 30% too narrow, by our tests."], "caution": "Some of these results are doubtful; see the notes after them.", "values": {"filled_shells": {"Rb 4p": {"electrons_per_atom": 6.0, "centre_eV": -10.17, "lower_mark_eV": -10.4, "upper_mark_eV": -10.0}, "Ge 4s": {"electrons_per_atom": 1.2, "centre_eV": -9.44, "lower_mark_eV": -13.1, "upper_mark_eV": -6.3}, "Ge 4p": {"electrons_per_atom": 2.2, "centre_eV": null, "lower_mark_eV": null, "upper_mark_eV": -2.8}, "S 3p": {"electrons_per_atom": 5.0, "centre_eV": -1.29, "lower_mark_eV": -3.7, "upper_mark_eV": -0.3}}, "shares_within_0.3_eV_of_the_valence_band_top_percent": {"S 3p": 97, "the rest": 3}, "shares_within_0.3_eV_of_the_conduction_band_bottom_percent": {"S 3p": 30, "Ge 4s": 20, "Ge 4p": 1, "the rest": 49}, "shares_of_the_highest_filled_state_percent": {"S 3p": 98, "the rest": 2}, "shares_of_the_lowest_empty_state_percent": {"S 3p": 22, "Ge 4s": 16, "the rest": 62}}, "structure": {"cell": {"a": 7.582, "b": 21.09, "c": 6.851, "beta": 115.89}, "sites": [["Rb", "4e", 0, 0.0602, 0.25], ["Rb", "4e", 0, 0.816, 0.25], ["Na", "4e", 0, 0.2606, 0.25], ["Na", "4e", 0, 0.4589, 0.25], ["Ge", "4e", 0, 0.6212, 0.25], ["S", "8f", 0.1793, 0.3189, 0.6356], ["S", "8f", 0.2113, 0.4376, 0.0179]], "relaxed_in": "r²SCAN+rVV10", "starting_structure": "a guess, made by putting other elements into another crystal's structure, and relaxing or resizing it with learned potentials"}, "ground_state": {"method": "r²SCAN+rVV10", "program": "our DFT code", "energy_above_hull_meV_per_atom": 0, "magnetic_order": "none"}, "notes_on_the_results": {"notes": ["Part of Ge 4p lies far down, among the s bands, which pull its lower mark down to −11.5 eV, and can pull its centre too, which comes out at −5.65 eV, so neither is given as a value.", "The highest energy at which Rb 4p holds most of the states is −9.90 eV, and the next band begins 3.25 eV above that.", "The rest of the states lies in shells that aren't named, such as most elements' outer s, or in no orbital, as between the atoms. At the conduction-band bottom it is so large that the named shells are a poor description. Most metals' empty p shells aren't projected on, so their neighbours' counts and shares take in part of that weight."]}, "run_times": {"this_property": ["Our DFT code, r²SCAN+rVV10 single point with density of states (18 atoms, 4×4×4 k-mesh, 9×9×9 k-mesh for the density of states): 45 s on 16 vCPUs (AMD EPYC)."]}}